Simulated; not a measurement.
{"formula": "Fr2Rh3O4", "space_group": "Fmmm", "property": "magnetic ground state among collinear orders", "method": {"name": "r²SCAN", "program": "our DFT code", "known_error": "On oxides and halides that come out as metals without a U in our tests, it told rightly whether a magnet has a net moment or is an antiferromagnet in 25 of 44, and gave moments to 32 of 38 that have no magnetic order."}, "notes": ["The values leave out spin–orbit coupling.", "Nearly all the compounds of Fr from which the hull is built are copies of like elements' compounds, so a missing competing phase is likelier than usual."], "structure": {"cell": {"a": 5.332, "b": 9.171, "c": 16.294}, "sites": [["Fr", "8i", 0, 0, 0.3487], ["Rh", "4a", 0, 0, 0], ["Rh", "8e", 0.25, 0.25, 0], ["O", "16m", 0, 0.167, 0.0815]], "relaxed_in": "r²SCAN", "starting_structure": "a guess, made by putting other elements into another crystal's structure, with its cell estimated from like compounds, by learned potentials and a fit to DFT's volumes"}, "values": {"magnetic_order": "none", "kind_of_order_is_decided_in_this_method": true, "net_moment_μB_per_formula_unit": 0.0}, "ground_state": {"method": "r²SCAN", "program": "our DFT code", "energy_above_hull_meV_per_atom": 0}, "repeats": [{"of": "relaxation and ground state", "report": ["VASP relaxed Fr₂Rh₃O₄ again in r²SCAN, from our DFT code's structure but with its own starting spins, with VASP's own PAW files and energies of the elements. Our DFT code's values are in brackets.", "It has space group Fmmm, with a = 5.340 Å (5.332 Å), b = 9.175 Å (9.171 Å), c = 16.310 Å (16.294 Å), and no atom shifted by more than 0.007 Å within the cell.", "Formation energy: −1.012 eV per atom (−1.006).", "Volume: 22.20 Å³ per atom (22.13).", "Gap: 0.00 eV (0.00)."], "run_times": {"this_calculation": ["VASP, r²SCAN single point, 3 runs (9 atoms, light settings): from 3.4 min (24 k-points, spin-polarised) to 9.5 min (189 k-points, spin-polarised) on 4 vCPUs, summing to 17 min.", "VASP, r²SCAN single point (9 atoms, 256 k-points): 1.9 min on 16 vCPUs (AMD EPYC).", "The learned potential PET-OMat, finite-difference Hessian to precondition DFT's relaxation, 2 runs (9 atoms): 7 to 8 s each on 4 vCPUs (AMD EPYC).", "VASP, r²SCAN relaxation, 2 runs (9 atoms): 3.6 min (96 k-points, 3 steps) and 8.5 min (256 k-points, 4 steps) on 16 vCPUs.", "VASP, r²SCAN single point with band energies (9 atoms, 240 k-points, bands at 110 k-points): 4.8 min on 16 vCPUs (AMD EPYC).", "Together these used 6.1 vCPU-hours."]}}], "notes_on_the_results": {"notes": ["No lower state came from starting with parallel or opposed spins."]}}